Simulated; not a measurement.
{"material": "amorphous Si₇₀Al₃₀ oxynitride with 17% N", "family": "silicate, aluminate and oxynitride glasses", "design": {"Al": 30, "Mg": 0, "Sr": 0, "La": 0, "Y": 0, "Sc": 0, "Ta": 0, "Ti": 0, "nitrogen": 17}, "nominal_atomic_percent": {"Si": 25.88, "Al": 11.09, "O": 52.32, "N": 10.72}, "method": "One small cell of this glass, which a learned potential quenched from the melt. r²SCAN in the DFT code relaxed the atoms without spin, in a cell whose volume the potential had set, and HSE06 was run on the result. A gap lies between a cell's highest filled and lowest empty levels at Γ, so tail and defect states count. The formation energy is from the elements' crystals and O₂ and N₂ molecules, with no correction. The quench is many orders of magnitude faster than any real melt's, and the glass has no hydrogen or pores, so a deposited film may be denser or lighter. This composition may crystallise, unmix or lose nitrogen when it is really melted.", "check_against_measurements": "None of these values has been checked against measurements.", "atoms_in_the_cell": {"Al": 9, "N": 9, "O": 42, "Si": 21}, "shows_crystalline_order": false, "formation_energy_ev_per_atom": -2.541, "r2scan_gap_ev": 3.373, "hse06_gap_ev": 4.365, "relaxation": {"converged": true, "steps": 5, "energy_change_ev": -0.132, "largest_force_left_ev_per_angstrom": 0.057}, "structure_from_the_learned_potential": {"cubic_cell_side_angstrom": 10.24, "positions_angstrom": {"Al": [[5.419, 8.887, 3.793], [9.022, 2.564, 2.257], [7.27, 0.565, 7.398], [8.391, 4.012, 5.004], [7.883, 7.989, 4.246], [1.794, 3.222, 1.227], [3.339, 3.351, 6.55], [4.544, 3.337, 0.924], [2.499, 7.064, 7.108]], "N": [[3.196, 1.479, 6.479], [9.405, 5.825, 0.854], [6.67, 4.958, 8.596], [6.283, 7.93, 5.077], [7.339, 1.904, 2.81], [9.586, 4.5, 8.485], [1.878, 10.165, 1.58], [2.847, 4.442, 2.003], [2.937, 7.403, 1.017]], "O": [[6.768, 10.128, 0.743], [2.3, 7.969, 8.596], [4.8, 7.241, 9.271], [4.481, 3.771, 7.729], [6.914, 6.738, 0.394], [8.032, 6.694, 3.072], [7.094, 9.397, 3.207], [5.123, 1.521, 4.455], [8.278, 0.429, 5.942], [9.478, 2.699, 5.326], [1.737, 8.375, 3.424], [5.98, 9.572, 7.299], [4.308, 9.542, 5.178], [6.703, 2.231, 7.615], [1.832, 0.917, 8.999], [2.029, 5.455, 7.729], [8.316, 0.273, 8.8], [4.15, 7.479, 6.721], [2.623, 1.067, 3.867], [0.712, 2.289, 2.264], [4.733, 5.224, 0.503], [0.551, 0.757, 6.63], [3.124, 2.119, 0.667], [1.645, 3.059, 7.507], [3.414, 4.026, 4.918], [4.308, 6.018, 3.098], [0.386, 6.199, 3.402], [3.722, 9.668, 10.009], [8.914, 8.519, 0.26], [4.236, 9.044, 2.592], [5.609, 2.856, 9.947], [5.013, 3.402, 2.745], [8.954, 0.536, 1.425], [1.474, 7.187, 5.727], [1.128, 4.031, 10.01], [8.363, 5.263, 6.242], [0.026, 0.59, 3.996], [6.707, 3.68, 4.739], [9.545, 8.254, 4.672], [8.994, 3.149, 0.636], [8.523, 6.826, 8.582], [8.983, 4.211, 3.187]], "Si": [[9.25, 5.773, 2.626], [8.217, 5.378, 7.835], [3.604, 5.965, 1.588], [1.034, 4.373, 8.292], [8.278, 9.999, 0.041], [9.653, 1.099, 5.478], [0.703, 7.513, 4.375], [2.713, 8.724, 2.18], [6.13, 2.58, 3.762], [3.839, 4.467, 3.457], [5.287, 8.516, 6.29], [9.641, 4.395, 10.187], [3.443, 8.065, 9.695], [1.274, 0.842, 2.966], [7.424, 0.366, 2.166], [3.748, 0.849, 5.039], [5.815, 6.041, 9.672], [2.631, 0.566, 0.151], [5.89, 3.349, 8.419], [1.799, 1.356, 7.425], [8.466, 7.013, 10.213]]}}, "structure_relaxed_by_dft": {"cubic_cell_side_angstrom": 10.24, "positions_angstrom": {"Al": [[5.412, 8.829, 3.81], [9.005, 2.527, 2.249], [7.257, 0.569, 7.399], [8.401, 4.025, 5.014], [7.878, 7.97, 4.27], [1.81, 3.218, 1.204], [3.367, 3.334, 6.555], [4.556, 3.364, 0.947], [2.479, 7.086, 7.105]], "N": [[3.203, 1.471, 6.487], [9.357, 5.81, 0.844], [6.675, 4.958, 8.61], [6.281, 7.893, 5.102], [7.323, 1.868, 2.822], [9.569, 4.484, 8.484], [1.875, 10.158, 1.576], [2.895, 4.424, 1.976], [2.955, 7.407, 1.008]], "O": [[6.775, 10.113, 0.709], [2.288, 8.009, 8.594], [4.793, 7.246, 9.248], [4.472, 3.762, 7.763], [6.912, 6.824, 0.358], [8.012, 6.666, 3.09], [7.072, 9.373, 3.19], [5.121, 1.546, 4.505], [8.253, 0.465, 5.927], [9.495, 2.722, 5.35], [1.739, 8.376, 3.423], [5.979, 9.571, 7.309], [4.315, 9.527, 5.164], [6.713, 2.248, 7.619], [1.825, 0.923, 9.001], [2.009, 5.474, 7.756], [8.339, 0.295, 8.789], [4.135, 7.493, 6.74], [2.628, 1.045, 3.872], [0.738, 2.284, 2.253], [4.764, 5.251, 0.512], [0.54, 0.763, 6.634], [3.134, 2.117, 0.658], [1.653, 3.068, 7.495], [3.427, 4.039, 4.923], [4.293, 6.015, 3.104], [0.372, 6.197, 3.376], [3.735, 9.673, 10.011], [8.939, 8.535, 0.253], [4.235, 9.044, 2.596], [5.62, 2.856, 9.974], [5.034, 3.405, 2.763], [8.931, 0.548, 1.426], [1.477, 7.156, 5.701], [1.106, 4.025, 10.016], [8.363, 5.278, 6.241], [0.018, 0.623, 3.992], [6.719, 3.67, 4.761], [9.544, 8.249, 4.654], [8.993, 3.12, 0.629], [8.526, 6.832, 8.561], [8.978, 4.193, 3.172]], "Si": [[9.226, 5.762, 2.62], [8.213, 5.387, 7.829], [3.624, 5.974, 1.576], [1.022, 4.372, 8.285], [8.282, 10.01, 0.019], [9.641, 1.121, 5.493], [0.694, 7.501, 4.364], [2.713, 8.719, 2.183], [6.147, 2.567, 3.793], [3.849, 4.46, 3.461], [5.292, 8.51, 6.308], [9.615, 4.382, 10.182], [3.449, 8.075, 9.673], [1.282, 0.838, 2.978], [7.4, 0.334, 2.151], [3.759, 0.822, 5.049], [5.832, 6.074, 9.665], [2.638, 0.561, 0.142], [5.89, 3.345, 8.437], [1.794, 1.363, 7.418], [8.475, 7.036, 10.186]]}}, "run_times": ["a learned potential's quench at 7 K/ps in LAMMPS, 4 melts to a run, 4 runs (398 to 403 atoms): 4,149 to 4,191 s each on 4 vCPUs (AMD EPYC).", "a learned potential's quench of 6 small cells in LAMMPS (81 atoms): 197 s on 4 vCPUs (AMD EPYC).", "r²SCAN relaxation, 6 runs (79 to 81 atoms): 24 to 99 s each on 16 vCPUs (Intel Xeon).", "r²SCAN single point, 6 runs (79 to 81 atoms): 8 to 15 s each on 16 vCPUs (Intel Xeon).", "HSE06 single point, 6 runs (79 to 81 atoms): 17 to 40 s each on 16 vCPUs (AMD EPYC, Intel Xeon)."]}